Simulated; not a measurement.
{"series": "Reactions of Si(CH3)3(OCH3), by its Si–OCH3, at models of a dielectric's sites", "what_changes": "the site", "about": "These values are gathered from the members' own records, and the series may have further members that aren't given here. A pair of members is compared in the methods that have both. The methods disagree on it if two put it in opposite orders, each by more than any stated margin, and it's otherwise too close to tell if one is within that margin. Signs are counted likewise. A percentage is null where the mean size is within the margin. Agreement between methods doesn't show that they're right.", "quantities": [{"quantity": "the reaction's enthalpy at 298 K, in kJ/mol", "methods_and_checks": ["Single points in def2-TZVPD in PySCF, on ωB97X-D3(BJ) structures (or in a few cases ωB97X-V's) that the learned potential OrbMol-v2 proposed, with harmonic thermal terms. Each is one reaction of free molecules in the gas, which was listed by rule, and the pair may react faster in another way. Against measurements on small molecules, ωB97M-V missed three of our five marks. Its reaction enthalpies are off by 7 kJ/mol on average (8%) in 27 cases with no transition metal, which passed, and by 20 (24%) in 14 with one, which missed. Its 16 rates of abstraction are off threefold on average, which passed. Its 12 other rates are off twentyfold, and their changes between like cases by 106%, which missed. The worst are its only two of transition metals: Ti(NMe2)4 with NH3 is ten million times too slow, for no known reason, and Fe(CO)4 with H2, which changes spin, 20,000 times too fast. Its 20 activation energies are off by 7 kJ/mol (42%), which missed. In that order CCSD(T), which lacks that Ti case, is off by 6%, 16%, elevenfold, eightfold and 21%. Four more cases have no calculated rate. Nearly all the rates are of silanes and germanes, and none is of Mo, W, Ru, Rh or Ir, nor of an exchange between centres, a silylation, an addition to an oxo or a transfer of O. The second reactant is a small molecule that stands for one site of a surface, and its other groups only cap the bonds that would go on into the solid. It's free in the gas, so it lacks the solid's stiffness, crowding and neighbouring sites, and a cap that bends round and binds can set a value or a trend. Each molecule is taken as a monomer, though some dimerise, as many of Al's do. No site's model was checked against a measurement on a surface. So a small difference between two sites may be chance."], "members": [{"member": "a carbosilane ring of two Si (a low-k SiOCH, as cyclo[CH2SiH2CH2SiH2]), at its Si–C: Si(CH3)3(OCH3) + cyclo[CH2SiH2CH2SiH2] → Si(CH3)3(CH2SiH2CH2SiH2OCH3)", "ωB97M-V": -86.0, "PW6B95-D3(BJ)": -80.2, "PBE0-D3(BJ)": -86.2, "r²SCAN-D4": -83.6}, {"member": "a chloride (silica, as SiCl(OSiH3)3), at its Si–Cl: Si(CH3)3(OCH3) + SiCl(OSiH3)3 → SiCl(CH3)3 + Si(OCH3)(OSiH3)3", "note": "Its own record has doubts.", "ωB97M-V": -24.4, "PW6B95-D3(BJ)": -24.7, "PBE0-D3(BJ)": -25.1, "r²SCAN-D4": -24.5}, {"member": "a fluoride (silica, as SiF(OSiH3)3), at its Si–F: Si(CH3)3(OCH3) + SiF(OSiH3)3 → SiF(CH3)3 + Si(OCH3)(OSiH3)3", "ωB97M-V": -12.9, "PW6B95-D3(BJ)": -11.7, "PBE0-D3(BJ)": -12.1, "r²SCAN-D4": -13.3}, {"member": "a geminal silanol (silica, as Si(OH)2(OSiH3)2), at its H–OSi(OH)(OSiH3)2: Si(CH3)3(OCH3) + Si(OH)2(OSiH3)2 → Si(CH3)3(OSi(OH)(OSiH3)2) + CH3OH", "ωB97M-V": -24.0, "PW6B95-D3(BJ)": -27.0, "PBE0-D3(BJ)": -26.4, "r²SCAN-D4": -23.5}, {"member": "a hydride (silica, as SiH(OSiH3)3), at its H–Si(OSiH3)3: Si(CH3)3(OCH3) + SiH(OSiH3)3 → Si(CH3)3(Si(OSiH3)3) + CH3OH", "ωB97M-V": 124.1, "PW6B95-D3(BJ)": 114.3, "PBE0-D3(BJ)": 101.5, "r²SCAN-D4": 118.3}, {"member": "a hydride (silica, as SiH(OSiH3)3), at its Si–H: Si(CH3)3(OCH3) + SiH(OSiH3)3 → SiH(CH3)3 + Si(OCH3)(OSiH3)3", "ωB97M-V": -13.8, "PW6B95-D3(BJ)": -12.7, "PBE0-D3(BJ)": -14.9, "r²SCAN-D4": -16.6}, {"member": "a hydride on nitride (silicon nitride, as SiH(NH2)3), at its Si–H: Si(CH3)3(OCH3) + SiH(NH2)3 → SiH(CH3)3 + Si(NH2)3(OCH3)", "ωB97M-V": -13.8, "PW6B95-D3(BJ)": -14.1, "PBE0-D3(BJ)": -14.4, "r²SCAN-D4": -14.7}, {"member": "a hydroperoxide (silica, as Si(OOH)(OSiH3)3), at its H–OOSi(OSiH3)3: Si(CH3)3(OCH3) + Si(OOH)(OSiH3)3 → Si(CH3)3(OOSi(OSiH3)3) + CH3OH", "ωB97M-V": -11.4, "PW6B95-D3(BJ)": -13.6, "PBE0-D3(BJ)": -11.4, "r²SCAN-D4": -11.4}, {"member": "a lone silanol (silica, as Si(OH)(OSiH3)3), at its H–OSi(OSiH3)3: Si(CH3)3(OCH3) + Si(OH)(OSiH3)3 → Si(CH3)3(OSi(OSiH3)3) + CH3OH", "ωB97M-V": -25.6, "PW6B95-D3(BJ)": -29.1, "PBE0-D3(BJ)": -28.2, "r²SCAN-D4": -25.1}, {"member": "a lone silanol (silica, as Si(OH)(OSiH3)3), at its Si–OH: Si(CH3)3(OCH3) + Si(OH)(OSiH3)3 → Si(OH)(CH3)3 + Si(OCH3)(OSiH3)3", "note": "Its own record has doubts.", "ωB97M-V": -1.1, "PW6B95-D3(BJ)": -1.2, "PBE0-D3(BJ)": -1.1, "r²SCAN-D4": -1.2}, {"member": "a lone silanol, in its smallest model (silica, as SiH3OH), at its H–OSiH3: Si(CH3)3(OCH3) + SiH3OH → Si(CH3)3(OSiH3) + CH3OH", "ωB97M-V": -17.7, "PW6B95-D3(BJ)": -19.5, "PBE0-D3(BJ)": -19.1, "r²SCAN-D4": -18.0}, {"member": "a methoxy group (silica, as Si(OCH3)(OSiH3)3), at its C–OSi(OSiH3)3: Si(CH3)3(OCH3) + Si(OCH3)(OSiH3)3 → Si(CH3)3(OSi(OSiH3)3) + CH3OCH3", "ωB97M-V": -41.8, "PW6B95-D3(BJ)": -44.9, "PBE0-D3(BJ)": -44.5, "r²SCAN-D4": -43.2}, {"member": "a methyl (a low-k SiOCH, as Si(CH3)(OSiH3)3), at its Si–CH3: Si(CH3)3(OCH3) + Si(CH3)(OSiH3)3 → Si(CH3)4 + Si(OCH3)(OSiH3)3", "ωB97M-V": -1.4, "PW6B95-D3(BJ)": 0.5, "PBE0-D3(BJ)": -2.0, "r²SCAN-D4": -3.1}, {"member": "a pair of neighbouring silanols (silica, as HOSiH2OSiH2OH), at its H–OSiH2OSiH2OH: Si(CH3)3(OCH3) + HOSiH2OSiH2OH → Si(CH3)3(OSiH2OSiH2OH) + CH3OH", "ωB97M-V": -21.6, "PW6B95-D3(BJ)": -25.8, "PBE0-D3(BJ)": -23.9, "r²SCAN-D4": -21.2}, {"member": "a phenolic hydroxyl (an oxidised carbon mask, or a resist, as C6H5OH), at its H–OC6H5: Si(CH3)3(OCH3) + C6H5OH → Si(CH3)3(OC6H5) + CH3OH", "ωB97M-V": 0.2, "PW6B95-D3(BJ)": 0.6, "PBE0-D3(BJ)": 0.8, "r²SCAN-D4": 2.9}, {"member": "a silanol beside a fluoride (silica, as SiF(OH)(OSiH3)2), at its H–OSiF(OSiH3)2: Si(CH3)3(OCH3) + SiF(OH)(OSiH3)2 → Si(CH3)3(OSiF(OSiH3)2) + CH3OH", "ωB97M-V": -24.7, "PW6B95-D3(BJ)": -28.6, "PBE0-D3(BJ)": -27.3, "r²SCAN-D4": -23.8}, {"member": "a silanol beside a methyl (a low-k SiOCH, as Si(OH)(CH3)(OSiH3)2), at its H–OSi(CH3)(OSiH3)2: Si(CH3)3(OCH3) + Si(OH)(CH3)(OSiH3)2 → Si(CH3)(OSiH3)2(OSi(CH3)3) + CH3OH", "ωB97M-V": -26.1, "PW6B95-D3(BJ)": -30.9, "PBE0-D3(BJ)": -28.2, "r²SCAN-D4": -24.8}, {"member": "a silanol on nitride (silicon nitride, as Si(OH)(NH2)3), at its H–OSi(NH2)3: Si(CH3)3(OCH3) + Si(OH)(NH2)3 → Si(CH3)3(OSi(NH2)3) + CH3OH", "ωB97M-V": -19.2, "PW6B95-D3(BJ)": -21.5, "PBE0-D3(BJ)": -20.4, "r²SCAN-D4": -18.7}, {"member": "a silanone, which is an Si=O (silica, as Si(O)(OSiH3)2), at its Si–O: Si(CH3)3(OCH3) + Si(O)(OSiH3)2 → Si(CH3)3(OSi(OCH3)(OSiH3)2)", "ωB97M-V": -327.8, "PW6B95-D3(BJ)": -324.9, "PBE0-D3(BJ)": -329.1, "r²SCAN-D4": -325.3}, {"member": "a silazane ring of two Si (silicon nitride, as cyclo[NHSiH2NHSiH2]), at its H–cyclo[NSiH2NHSiH2]: Si(CH3)3(OCH3) + cyclo[NHSiH2NHSiH2] → Si(CH3)3(cyclo[NSiH2NHSiH2]) + CH3OH", "note": "Its own record has doubts.", "ωB97M-V": 23.1, "PW6B95-D3(BJ)": 21.4, "PBE0-D3(BJ)": 16.7, "r²SCAN-D4": 23.9}, {"member": "a silazane ring of two Si (silicon nitride, as cyclo[NHSiH2NHSiH2]), at its Si–N: Si(CH3)3(OCH3) + cyclo[NHSiH2NHSiH2] → Si(CH3)3(NHSiH2NHSiH2OCH3)", "note": "Its own record has doubts.", "ωB97M-V": -106.1, "PW6B95-D3(BJ)": -99.1, "PBE0-D3(BJ)": -107.2, "r²SCAN-D4": -106.5}, {"member": "a siloxane ring of four Si (silica, as cyclo[OSiH2OSiH2OSiH2OSiH2]), at its Si–O: Si(CH3)3(OCH3) + cyclo[OSiH2OSiH2OSiH2OSiH2] → Si(CH3)3(OSiH2OSiH2OSiH2OSiH2OCH3)", "ωB97M-V": -30.4, "PW6B95-D3(BJ)": -32.1, "PBE0-D3(BJ)": -29.2, "r²SCAN-D4": -27.7}, {"member": "a siloxane ring of three Si (silica, as cyclo[OSiH2OSiH2OSiH2]), at its Si–O: Si(CH3)3(OCH3) + cyclo[OSiH2OSiH2OSiH2] → Si(CH3)3(OSiH2OSiH2OSiH2OCH3)", "ωB97M-V": -43.4, "PW6B95-D3(BJ)": -44.5, "PBE0-D3(BJ)": -45.3, "r²SCAN-D4": -43.7}, {"member": "a siloxane ring of two Si (silica, as cyclo[OSiH2OSiH2]), at its Si–O: Si(CH3)3(OCH3) + cyclo[OSiH2OSiH2] → Si(CH3)3(OSiH2OSiH2OCH3)", "ωB97M-V": -154.0, "PW6B95-D3(BJ)": -151.9, "PBE0-D3(BJ)": -153.7, "r²SCAN-D4": -155.2}, {"member": "an amino group (silicon nitride, as Si(NH2)4), at its H–NHSi(NH2)3: Si(CH3)3(OCH3) + Si(NH2)4 → Si(CH3)3(NHSi(NH2)3) + CH3OH", "ωB97M-V": 36.3, "PW6B95-D3(BJ)": 34.9, "PBE0-D3(BJ)": 31.9, "r²SCAN-D4": 38.5}, {"member": "an amino group (silicon nitride, as Si(NH2)4), at its Si–NH2: Si(CH3)3(OCH3) + Si(NH2)4 → Si(CH3)3(NH2) + Si(NH2)3(OCH3)", "note": "Its own record has doubts.", "ωB97M-V": 2.9, "PW6B95-D3(BJ)": 2.8, "PBE0-D3(BJ)": 2.8, "r²SCAN-D4": 3.3}, {"member": "an amino group on oxide (silicon oxynitride, as Si(NH2)(OSiH3)3), at its H–NHSi(OSiH3)3: Si(CH3)3(OCH3) + Si(NH2)(OSiH3)3 → Si(CH3)3(NHSi(OSiH3)3) + CH3OH", "ωB97M-V": 29.0, "PW6B95-D3(BJ)": 26.5, "PBE0-D3(BJ)": 23.5, "r²SCAN-D4": 31.6}, {"member": "an amino group on oxide (silicon oxynitride, as Si(NH2)(OSiH3)3), at its Si–NH2: Si(CH3)3(OCH3) + Si(NH2)(OSiH3)3 → Si(CH3)3(NH2) + Si(OCH3)(OSiH3)3", "ωB97M-V": 2.8, "PW6B95-D3(BJ)": 3.0, "PBE0-D3(BJ)": 3.0, "r²SCAN-D4": 2.4}, {"member": "an imide bridge (silicon nitride, as SiH3NHSiH3), at its H–N(SiH3)2: Si(CH3)3(OCH3) + SiH3NHSiH3 → Si(CH3)3(N(SiH3)2) + CH3OH", "ωB97M-V": 31.4, "PW6B95-D3(BJ)": 29.2, "PBE0-D3(BJ)": 26.1, "r²SCAN-D4": 33.7}, {"member": "an oxygen vacancy, which is an Si–Si bond (silica, as Si(OH)3(Si(OH)3)), at its Si–Si(OH)3: Si(CH3)3(OCH3) + Si(OH)3(Si(OH)3) → Si(CH3)3(Si(OH)3) + Si(OH)3(OCH3)", "ωB97M-V": -14.1, "PW6B95-D3(BJ)": -15.1, "PBE0-D3(BJ)": -16.4, "r²SCAN-D4": -15.0}, {"member": "boron's hydroxyl (silica, as B(OH)(OSiH3)2), at its H–OB(OSiH3)2: Si(CH3)3(OCH3) + B(OH)(OSiH3)2 → Si(CH3)3(OB(OSiH3)2) + CH3OH", "ωB97M-V": -10.1, "PW6B95-D3(BJ)": -11.1, "PBE0-D3(BJ)": -10.5, "r²SCAN-D4": -9.5}], "agreement": {"margin": 4.0, "all methods": {"on_each_member's_sign": {"agree": 26, "disagree": 0, "too_close_to_tell": 5}, "on_each_pair's_order": {"agree": 408, "disagree": 0, "too_close_to_tell": 57}}, "PW6B95-D3(BJ) against ωB97M-V": {"on_each_member's_sign": {"agree": 26, "disagree": 0, "too_close_to_tell": 5}, "on_each_pair's_order": {"agree": 414, "disagree": 0, "too_close_to_tell": 51}, "mean_difference": -0.948, "mean_absolute_difference_as_percent_of_the_mean_size": 5.7, "mean_absolute_difference_in_changes_between_members_as_percent_of_their_mean_size": 5.3}, "PBE0-D3(BJ) against ωB97M-V": {"on_each_member's_sign": {"agree": 26, "disagree": 0, "too_close_to_tell": 5}, "on_each_pair's_order": {"agree": 415, "disagree": 0, "too_close_to_tell": 50}, "mean_difference": -2.22, "mean_absolute_difference_as_percent_of_the_mean_size": 5.8, "mean_absolute_difference_in_changes_between_members_as_percent_of_their_mean_size": 5.2}, "r²SCAN-D4 against ωB97M-V": {"on_each_member's_sign": {"agree": 26, "disagree": 0, "too_close_to_tell": 5}, "on_each_pair's_order": {"agree": 412, "disagree": 0, "too_close_to_tell": 53}, "mean_difference": 0.213, "mean_absolute_difference_as_percent_of_the_mean_size": 3.1, "mean_absolute_difference_in_changes_between_members_as_percent_of_their_mean_size": 3.0}}}, {"quantity": "the enthalpy of the fastest path's highest saddle over the free reactants at 298 K, in kJ/mol", "methods_and_checks": ["Single points in def2-TZVPD in PySCF, on ωB97X-D3(BJ) structures (or in a few cases ωB97X-V's) that the learned potential OrbMol-v2 proposed, with harmonic thermal terms. Each is one reaction of free molecules in the gas, which was listed by rule, and the pair may react faster in another way. Against measurements on small molecules, ωB97M-V missed three of our five marks. Its reaction enthalpies are off by 7 kJ/mol on average (8%) in 27 cases with no transition metal, which passed, and by 20 (24%) in 14 with one, which missed. Its 16 rates of abstraction are off threefold on average, which passed. Its 12 other rates are off twentyfold, and their changes between like cases by 106%, which missed. The worst are its only two of transition metals: Ti(NMe2)4 with NH3 is ten million times too slow, for no known reason, and Fe(CO)4 with H2, which changes spin, 20,000 times too fast. Its 20 activation energies are off by 7 kJ/mol (42%), which missed. In that order CCSD(T), which lacks that Ti case, is off by 6%, 16%, elevenfold, eightfold and 21%. Four more cases have no calculated rate. Nearly all the rates are of silanes and germanes, and none is of Mo, W, Ru, Rh or Ir, nor of an exchange between centres, a silylation, an addition to an oxo or a transfer of O. The second reactant is a small molecule that stands for one site of a surface, and its other groups only cap the bonds that would go on into the solid. It's free in the gas, so it lacks the solid's stiffness, crowding and neighbouring sites, and a cap that bends round and binds can set a value or a trend. Each molecule is taken as a monomer, though some dimerise, as many of Al's do. No site's model was checked against a measurement on a surface. So a small difference between two sites may be chance."], "members": [{"member": "a carbosilane ring of two Si (a low-k SiOCH, as cyclo[CH2SiH2CH2SiH2]), at its Si–C: Si(CH3)3(OCH3) + cyclo[CH2SiH2CH2SiH2] → Si(CH3)3(CH2SiH2CH2SiH2OCH3)", "ωB97M-V": 155.3, "PW6B95-D3(BJ)": 153.4, "PBE0-D3(BJ)": 156.7, "r²SCAN-D4": 160.0}, {"member": "a chloride (silica, as SiCl(OSiH3)3), at its Si–Cl: Si(CH3)3(OCH3) + SiCl(OSiH3)3 → SiCl(CH3)3 + Si(OCH3)(OSiH3)3", "note": "Its own record has doubts.", "ωB97M-V": 92.3, "PW6B95-D3(BJ)": 93.1, "PBE0-D3(BJ)": 98.8, "r²SCAN-D4": 100.2}, {"member": "a fluoride (silica, as SiF(OSiH3)3), at its Si–F: Si(CH3)3(OCH3) + SiF(OSiH3)3 → SiF(CH3)3 + Si(OCH3)(OSiH3)3", "ωB97M-V": 81.6, "PW6B95-D3(BJ)": 82.2, "PBE0-D3(BJ)": 92.4, "r²SCAN-D4": 88.7}, {"member": "a geminal silanol (silica, as Si(OH)2(OSiH3)2), at its H–OSi(OH)(OSiH3)2: Si(CH3)3(OCH3) + Si(OH)2(OSiH3)2 → Si(CH3)3(OSi(OH)(OSiH3)2) + CH3OH", "ωB97M-V": 88.9, "PW6B95-D3(BJ)": 88.9, "PBE0-D3(BJ)": 88.2, "r²SCAN-D4": 87.8}, {"member": "a hydride (silica, as SiH(OSiH3)3), at its H–Si(OSiH3)3: Si(CH3)3(OCH3) + SiH(OSiH3)3 → Si(CH3)3(Si(OSiH3)3) + CH3OH", "ωB97M-V": 268.0, "PW6B95-D3(BJ)": 264.0, "PBE0-D3(BJ)": 250.4, "r²SCAN-D4": 261.4}, {"member": "a hydride (silica, as SiH(OSiH3)3), at its Si–H: Si(CH3)3(OCH3) + SiH(OSiH3)3 → SiH(CH3)3 + Si(OCH3)(OSiH3)3", "ωB97M-V": 102.6, "PW6B95-D3(BJ)": 96.5, "PBE0-D3(BJ)": 95.1, "r²SCAN-D4": 96.8}, {"member": "a hydride on nitride (silicon nitride, as SiH(NH2)3), at its Si–H: Si(CH3)3(OCH3) + SiH(NH2)3 → SiH(CH3)3 + Si(NH2)3(OCH3)", "ωB97M-V": 103.7, "PW6B95-D3(BJ)": 98.7, "PBE0-D3(BJ)": 97.9, "r²SCAN-D4": 100.1}, {"member": "a hydroperoxide (silica, as Si(OOH)(OSiH3)3), at its H–OOSi(OSiH3)3: Si(CH3)3(OCH3) + Si(OOH)(OSiH3)3 → Si(CH3)3(OOSi(OSiH3)3) + CH3OH", "ωB97M-V": 76.2, "PW6B95-D3(BJ)": 77.7, "PBE0-D3(BJ)": 81.9, "r²SCAN-D4": 74.6}, {"member": "a lone silanol (silica, as Si(OH)(OSiH3)3), at its H–OSi(OSiH3)3: Si(CH3)3(OCH3) + Si(OH)(OSiH3)3 → Si(CH3)3(OSi(OSiH3)3) + CH3OH", "ωB97M-V": 86.0, "PW6B95-D3(BJ)": 85.7, "PBE0-D3(BJ)": 84.9, "r²SCAN-D4": 84.9}, {"member": "a lone silanol (silica, as Si(OH)(OSiH3)3), at its Si–OH: Si(CH3)3(OCH3) + Si(OH)(OSiH3)3 → Si(OH)(CH3)3 + Si(OCH3)(OSiH3)3", "note": "Its own record has doubts.", "ωB97M-V": 62.6, "PW6B95-D3(BJ)": 60.9, "PBE0-D3(BJ)": 67.0, "r²SCAN-D4": 67.9}, {"member": "a lone silanol, in its smallest model (silica, as SiH3OH), at its H–OSiH3: Si(CH3)3(OCH3) + SiH3OH → Si(CH3)3(OSiH3) + CH3OH", "ωB97M-V": 98.8, "PW6B95-D3(BJ)": 100.0, "PBE0-D3(BJ)": 96.7, "r²SCAN-D4": 94.5}, {"member": "a methoxy group (silica, as Si(OCH3)(OSiH3)3), at its C–OSi(OSiH3)3: Si(CH3)3(OCH3) + Si(OCH3)(OSiH3)3 → Si(CH3)3(OSi(OSiH3)3) + CH3OCH3", "ωB97M-V": 295.9, "PW6B95-D3(BJ)": 292.1, "PBE0-D3(BJ)": 300.6, "r²SCAN-D4": 283.2}, {"member": "a methyl (a low-k SiOCH, as Si(CH3)(OSiH3)3), at its Si–CH3: Si(CH3)3(OCH3) + Si(CH3)(OSiH3)3 → Si(CH3)4 + Si(OCH3)(OSiH3)3", "ωB97M-V": 220.5, "PW6B95-D3(BJ)": 213.7, "PBE0-D3(BJ)": 219.7, "r²SCAN-D4": 222.4}, {"member": "a pair of neighbouring silanols (silica, as HOSiH2OSiH2OH), at its H–OSiH2OSiH2OH, by way of its other OH: Si(CH3)3(OCH3) + HOSiH2OSiH2OH → Si(CH3)3(OSiH2OSiH2OH) + CH3OH", "note": "Only paths on which the neighbouring OH passes the proton on were sought here, and the direct one may be lower.", "ωB97M-V": 108.4, "PW6B95-D3(BJ)": 111.5, "PBE0-D3(BJ)": 105.1, "r²SCAN-D4": 101.1}, {"member": "a pair of neighbouring silanols (silica, as HOSiH2OSiH2OH), at its H–OSiH2OSiH2OH: Si(CH3)3(OCH3) + HOSiH2OSiH2OH → Si(CH3)3(OSiH2OSiH2OH) + CH3OH", "note": "The proton passes straight from the first OH. ", "ωB97M-V": 86.9, "PW6B95-D3(BJ)": 87.8, "PBE0-D3(BJ)": 86.2, "r²SCAN-D4": 85.1}, {"member": "a phenolic hydroxyl (an oxidised carbon mask, or a resist, as C6H5OH), at its H–OC6H5: Si(CH3)3(OCH3) + C6H5OH → Si(CH3)3(OC6H5) + CH3OH", "ωB97M-V": 110.6, "PW6B95-D3(BJ)": 113.9, "PBE0-D3(BJ)": 110.3, "r²SCAN-D4": 109.3}, {"member": "a silanol beside a fluoride (silica, as SiF(OH)(OSiH3)2), at its H–OSiF(OSiH3)2: Si(CH3)3(OCH3) + SiF(OH)(OSiH3)2 → Si(CH3)3(OSiF(OSiH3)2) + CH3OH", "ωB97M-V": 85.0, "PW6B95-D3(BJ)": 84.6, "PBE0-D3(BJ)": 84.4, "r²SCAN-D4": 84.4}, {"member": "a silanol beside a methyl (a low-k SiOCH, as Si(OH)(CH3)(OSiH3)2), at its H–OSi(CH3)(OSiH3)2: Si(CH3)3(OCH3) + Si(OH)(CH3)(OSiH3)2 → Si(CH3)(OSiH3)2(OSi(CH3)3) + CH3OH", "ωB97M-V": 89.9, "PW6B95-D3(BJ)": 89.1, "PBE0-D3(BJ)": 88.6, "r²SCAN-D4": 88.3}, {"member": "a silanol on nitride (silicon nitride, as Si(OH)(NH2)3), at its H–OSi(NH2)3: Si(CH3)3(OCH3) + Si(OH)(NH2)3 → Si(CH3)3(OSi(NH2)3) + CH3OH", "ωB97M-V": 104.0, "PW6B95-D3(BJ)": 105.2, "PBE0-D3(BJ)": 101.5, "r²SCAN-D4": 99.7}, {"member": "a silanone, which is an Si=O (silica, as Si(O)(OSiH3)2), at its Si–O: Si(CH3)3(OCH3) + Si(O)(OSiH3)2 → Si(CH3)3(OSi(OCH3)(OSiH3)2)", "note": "Its path has no saddle, so no barrier was found beyond the reaction's own enthalpy."}, {"member": "a silazane ring of two Si (silicon nitride, as cyclo[NHSiH2NHSiH2]), at its H–cyclo[NSiH2NHSiH2]: Si(CH3)3(OCH3) + cyclo[NHSiH2NHSiH2] → Si(CH3)3(cyclo[NSiH2NHSiH2]) + CH3OH", "note": "Its own record has doubts.", "ωB97M-V": 144.3, "PW6B95-D3(BJ)": 144.2, "PBE0-D3(BJ)": 133.5, "r²SCAN-D4": 138.2}, {"member": "a silazane ring of two Si (silicon nitride, as cyclo[NHSiH2NHSiH2]), at its Si–N: Si(CH3)3(OCH3) + cyclo[NHSiH2NHSiH2] → Si(CH3)3(NHSiH2NHSiH2OCH3)", "note": "Its own record has doubts.", "ωB97M-V": 44.4, "PW6B95-D3(BJ)": 41.6, "PBE0-D3(BJ)": 40.3, "r²SCAN-D4": 44.5}, {"member": "a siloxane ring of four Si (silica, as cyclo[OSiH2OSiH2OSiH2OSiH2]), at its Si–O: Si(CH3)3(OCH3) + cyclo[OSiH2OSiH2OSiH2OSiH2] → Si(CH3)3(OSiH2OSiH2OSiH2OSiH2OCH3)", "ωB97M-V": 94.8, "PW6B95-D3(BJ)": 90.5, "PBE0-D3(BJ)": 96.0, "r²SCAN-D4": 100.4}, {"member": "a siloxane ring of three Si (silica, as cyclo[OSiH2OSiH2OSiH2]), at its Si–O: Si(CH3)3(OCH3) + cyclo[OSiH2OSiH2OSiH2] → Si(CH3)3(OSiH2OSiH2OSiH2OCH3)", "ωB97M-V": 90.6, "PW6B95-D3(BJ)": 87.6, "PBE0-D3(BJ)": 91.1, "r²SCAN-D4": 94.4}, {"member": "a siloxane ring of two Si (silica, as cyclo[OSiH2OSiH2]), at its Si–O: Si(CH3)3(OCH3) + cyclo[OSiH2OSiH2] → Si(CH3)3(OSiH2OSiH2OCH3)", "ωB97M-V": 22.4, "PW6B95-D3(BJ)": 19.4, "PBE0-D3(BJ)": 23.8, "r²SCAN-D4": 25.1}, {"member": "an amino group (silicon nitride, as Si(NH2)4), at its H–NHSi(NH2)3: Si(CH3)3(OCH3) + Si(NH2)4 → Si(CH3)3(NHSi(NH2)3) + CH3OH", "ωB97M-V": 132.5, "PW6B95-D3(BJ)": 132.3, "PBE0-D3(BJ)": 122.7, "r²SCAN-D4": 126.0}, {"member": "an amino group (silicon nitride, as Si(NH2)4), at its Si–NH2: Si(CH3)3(OCH3) + Si(NH2)4 → Si(CH3)3(NH2) + Si(NH2)3(OCH3)", "note": "Its own record has doubts.", "ωB97M-V": 78.2, "PW6B95-D3(BJ)": 75.6, "PBE0-D3(BJ)": 77.7, "r²SCAN-D4": 79.8}, {"member": "an amino group on oxide (silicon oxynitride, as Si(NH2)(OSiH3)3), at its H–NHSi(OSiH3)3: Si(CH3)3(OCH3) + Si(NH2)(OSiH3)3 → Si(CH3)3(NHSi(OSiH3)3) + CH3OH", "note": "The highest saddle is also held by another of the model's groups (O–Si 2.03 Å, order 0.47). Unless that is a neighbouring group of the site itself, a surface may not offer it, so the saddle may lie too low.", "ωB97M-V": 130.6, "PW6B95-D3(BJ)": 126.3, "PBE0-D3(BJ)": 128.7, "r²SCAN-D4": 133.5}, {"member": "an amino group on oxide (silicon oxynitride, as Si(NH2)(OSiH3)3), at its Si–NH2: Si(CH3)3(OCH3) + Si(NH2)(OSiH3)3 → Si(CH3)3(NH2) + Si(OCH3)(OSiH3)3", "ωB97M-V": 74.1, "PW6B95-D3(BJ)": 69.4, "PBE0-D3(BJ)": 72.1, "r²SCAN-D4": 76.6}, {"member": "an imide bridge (silicon nitride, as SiH3NHSiH3), at its H–N(SiH3)2: Si(CH3)3(OCH3) + SiH3NHSiH3 → Si(CH3)3(N(SiH3)2) + CH3OH", "ωB97M-V": 154.9, "PW6B95-D3(BJ)": 153.4, "PBE0-D3(BJ)": 145.1, "r²SCAN-D4": 149.1}, {"member": "an oxygen vacancy, which is an Si–Si bond (silica, as Si(OH)3(Si(OH)3)), at its Si–Si(OH)3: Si(CH3)3(OCH3) + Si(OH)3(Si(OH)3) → Si(CH3)3(Si(OH)3) + Si(OH)3(OCH3)", "ωB97M-V": 121.7, "PW6B95-D3(BJ)": 124.7, "PBE0-D3(BJ)": 131.3, "r²SCAN-D4": 132.8}, {"member": "boron's hydroxyl (silica, as B(OH)(OSiH3)2), at its H–OB(OSiH3)2: Si(CH3)3(OCH3) + B(OH)(OSiH3)2 → Si(CH3)3(OB(OSiH3)2) + CH3OH", "ωB97M-V": 103.4, "PW6B95-D3(BJ)": 106.5, "PBE0-D3(BJ)": 104.0, "r²SCAN-D4": 101.2}], "agreement": {"margin": 4.0, "all methods": {"on_each_member's_sign": {"agree": 31, "disagree": 0}, "on_each_pair's_order": {"agree": 397, "disagree": 8, "too_close_to_tell": 60}}, "PW6B95-D3(BJ) against ωB97M-V": {"on_each_member's_sign": {"agree": 31, "disagree": 0}, "on_each_pair's_order": {"agree": 424, "disagree": 0, "too_close_to_tell": 41}, "mean_difference": -1.25, "mean_absolute_difference_as_percent_of_the_mean_size": 2.2, "mean_absolute_difference_in_changes_between_members_as_percent_of_their_mean_size": 5.8}, "PBE0-D3(BJ) against ωB97M-V": {"on_each_member's_sign": {"agree": 31, "disagree": 0}, "on_each_pair's_order": {"agree": 412, "disagree": 4, "too_close_to_tell": 49}, "mean_difference": -1.17, "mean_absolute_difference_as_percent_of_the_mean_size": 3.7, "mean_absolute_difference_in_changes_between_members_as_percent_of_their_mean_size": 11.3}, "r²SCAN-D4 against ωB97M-V": {"on_each_member's_sign": {"agree": 31, "disagree": 0}, "on_each_pair's_order": {"agree": 410, "disagree": 2, "too_close_to_tell": 53}, "mean_difference": -0.552, "mean_absolute_difference_as_percent_of_the_mean_size": 3.7, "mean_absolute_difference_in_changes_between_members_as_percent_of_their_mean_size": 10.5}}}]}